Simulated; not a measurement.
{"property": "how strain changes a point defect's energies", "host": "monoclinic HfO2", "formula": "HfO2", "defect": "C on a site of O paired with Mg on a site of Hf", "symbol": "C_O–Mg_Hf", "method": "Plane-wave PAW DFT, in a supercell of 144 sites with one k-point away from Γ, Gaussian smearing of 0.01 eV and no symmetry, at 0 K and without vibrations, dispersion or spin–orbit coupling. Each charge starts from its own lowest site, structure and spin, which a search of many sites, rebonded shapes and random moves had found in r²SCAN and HSE06, without strain and with an older build. HSE06 relaxed the atoms to 0.005 eV/Å without strain, and to 0.01 at each strain of the series. DD-r²SCAN and r²SCAN each moved the atoms again, without strain. Each method has its own lattice and elastic constants, and its cutoff's middle is 510 eV in HSE06, 570 eV in DD-r²SCAN and 570 eV in r²SCAN. DD-r²SCAN is a dielectric-dependent global hybrid on r²SCAN, whose 22.0% of exact exchange is the inverse of r²SCAN's optical permittivity. Each relaxed cell was searched for lower electronic states, with an open shell's net spin held. A strained one starts from the unstrained structure and magnetic order, so another form may come lower under strain. Dipoles come from the stress less the perfect supercell's, averaged over the defect's own symmetry. Charged formation energies have Kumagai and Oba's correction, with r²SCAN's static permittivity and its slope in the strain. Their dipoles take the band edge's own slope, in place of the program's estimated offset.", "known_error": "Against measurements, and as a share of their mean size, HSE06 missed the volumes of 12 dopants in Si, Ge, GaAs and diamond by 20% on average, the pressure shifts of 16 levels in Si, Ge, GaAs and InP by 19%, and the traceless dipoles of 6 defects in Si and diamond by 26%, with every clear sign right. Most of those levels' shifts are largely the band's own. No other host was checked, and so no oxide or nitride.", "definitions": "Strain and stress are positive in tension. The conventional cell's a lies along x and its b in the plane of x and y, and tensors are listed as xx, yy, zz, yz, xz and xy. The elastic dipole is minus the formation energy's slope in the strain, with the atoms' chemical potentials fixed. The relaxation volume is that energy's slope in the pressure, where 1 Å³ is 6.24 meV/GPa. It's the crystal's change of volume at a fixed number of sites. An atom's listed neighbours are only its nearest, and may leave out bonds that are over about a tenth longer. A charged defect's values depend on where its electrons go, and have the Fermi level tied to the valence band's top unless they name the conduction band. Where a strain splits either edge, dipoles and slopes take its mean, while the series takes the highest valence state and the lowest conduction one. Under biaxial strain the crystal is a film on the named plane with a free face, and under uniaxial stress a bar along the named direction with free sides, both by linear elasticity. The values hold only for the printed form and its copies under the host's symmetry. Any form on an unlike site or along an unlike bond wasn't strained, though it can lie close in energy and have slopes of the other sign.", "notes": ["By the search it can also take the charge -4, -2 and +4, at which it wasn't strained.", "All the methods share a supercell and k-point that needn't have the host's symmetry. Where an unpaired electron has nearly equal orbitals to choose from, that can pick one or turn the dipole."], "host_crystal": {"space_group": "P2_1/c", "a_b_c_Å": {"HSE06": [5.127, 5.174, 5.302], "DD-r²SCAN": [5.102, 5.164, 5.274], "r²SCAN": [5.113, 5.182, 5.295]}, "β_in_HSE06_degrees": 99.6, "volume_per_atom_Å3": {"HSE06": 11.56, "DD-r²SCAN": 11.42, "r²SCAN": 11.53}, "bulk_modulus_GPa": {"HSE06": 209, "DD-r²SCAN": 202, "r²SCAN": 195}, "elastic_constants_in_HSE06_GPa": {"C11": 358, "C12": 180, "C13": 107, "C15": 45, "C22": 421, "C23": 174, "C25": -9, "C33": 305, "C35": 2, "C44": 97, "C46": -11, "C55": 101, "C66": 141}, "band_gap_eV": {"HSE06": 5.72, "DD-r²SCAN": 6.59, "r²SCAN": 4.59}, "gap_under_pressure_meV_per_GPa": {"HSE06": 0.4, "DD-r²SCAN": 7.8, "r²SCAN": 5.4}, "dipole_to_add_per_unit_charge_for_the_conduction_band_in_HSE06_eV": [0.9, 1.7, -2.1, 0.0, -2.7, 0.0]}, "states": [{"charge": 2, "net_spin_μB": 0, "structure_in_HSE06": {"point_group_within_0.1_Å": "1", "in_words": "One Mg has 4 O at 1.96 to 2.06 Å, 1 O at 2.22 Å and 1 C at 2.35 Å, and lies 0.57 Å from a site of Hf, which in the perfect crystal has 7 neighbours at a mean 2.15 Å. One C lies between the sites, with 2 O at 1.29 to 1.32 Å. A site of O, which in the perfect crystal has 3 neighbours at a mean 2.08 Å, is empty, with 2 Hf at 2.20 to 2.25 Å and 1 Mg at 2.50 Å from its middle. The host's other largest moves are O by 0.75 Å and O by 0.61 Å.", "nearest_atoms_Å": ["Mg 1.26 -0.93 -0.10", "C -0.82 0.13 -0.42", "O -0.27 0.28 -1.61", "O -0.95 -1.13 -0.18", "O 1.48 -2.27 1.30", "O 1.89 -2.32 -1.38", "O 2.32 0.40 -1.22", "O 1.72 0.34 1.44", "Hf -2.29 1.92 0.23", "Hf 0.36 1.48 2.54"]}, "Bader_charges_and_volumes_in_HSE06": "Mg +1.75 e and 4.7 Å³; C +1.11 e and 8.1 Å³; the perfect host's Hf +2.77 e and 9.8 Å³; the perfect host's O -1.39 e and 12.5 Å³", "elastic_dipole_eV": {"HSE06": [2.8, 3.2, 2.3, -0.5, 3.2, -0.2], "DD-r²SCAN": [2.0, 2.1, 0.6, -0.2, 3.4, -0.6], "r²SCAN": [2.5, 2.2, 0.9, -0.2, 3.1, -0.5]}, "relaxation_volume_Å3": {"HSE06": 1.6, "DD-r²SCAN": 0.3, "r²SCAN": 0.7}, "relaxation_volume_with_the_Fermi_level_at_the_conduction_band_Å3": {"HSE06": 1.7, "DD-r²SCAN": 2.8, "r²SCAN": 2.5}, "slopes_of_the_formation_energy": {"meV_per_%_of_biaxial_strain": {"(0 0 1)": {"HSE06": -28, "DD-r²SCAN": -25, "r²SCAN": -28}}, "meV_per_%_of_strain_under_uniaxial_stress": {"[1 0 0]": {"HSE06": 2, "DD-r²SCAN": 6, "r²SCAN": 0}}}}, {"charge": 1, "net_spin_μB": 1, "structure_in_HSE06": {"point_group_within_0.04_Å": "1", "in_words": "One Mg has 4 O at 1.97 to 2.10 Å, 1 C at 2.16 Å and 1 O at 2.33 Å, and lies 0.51 Å from a site of Hf, which in the perfect crystal has 7 neighbours at a mean 2.15 Å. One C lies between the sites, with 2 O at 1.40 to 1.42 Å and 1 Mg at 2.16 Å. A site of O, which in the perfect crystal has 3 neighbours at a mean 2.08 Å, is empty, with 2 Hf at 2.14 to 2.22 Å and 1 Mg at 2.43 Å from its middle. The host's other largest moves are O by 0.61 Å and O by 0.60 Å. The largest moments, in μB, are 0.49 on C, 0.13 on O and 0.11 on O.", "nearest_atoms_Å": ["Mg 1.19 -0.89 -0.13", "C -0.73 0.09 -0.34", "O -1.11 -1.26 -0.33", "O -0.32 0.28 -1.69", "O 1.46 -2.25 1.26", "O 1.86 -2.30 -1.42", "O 2.31 0.41 -1.26", "O 1.81 0.35 1.44", "Hf -2.27 1.87 0.14", "Hf 0.35 1.45 2.45"]}, "Bader_charges_and_volumes_in_HSE06": "Mg +1.75 e and 4.7 Å³; C +0.39 e and 10.4 Å³", "elastic_dipole_eV": {"HSE06": [4.3, -6.7, -2.9, -1.2, 5.4, -1.0], "DD-r²SCAN": [4.5, -7.7, -2.9, -1.1, 5.3, -1.4], "r²SCAN": [4.8, -7.1, -2.6, -1.1, 5.1, -1.3]}, "relaxation_volume_Å3": {"HSE06": -1.1, "DD-r²SCAN": -1.1, "r²SCAN": -0.8}, "relaxation_volume_with_the_Fermi_level_at_the_conduction_band_Å3": {"HSE06": -1.0, "DD-r²SCAN": 0.2, "r²SCAN": 0.0}, "slopes_of_the_formation_energy": {"meV_per_%_of_biaxial_strain": {"(0 0 1)": {"HSE06": 15, "DD-r²SCAN": 20, "r²SCAN": 14}}, "meV_per_%_of_strain_under_uniaxial_stress": {"[1 0 0]": {"HSE06": -47, "DD-r²SCAN": -51, "r²SCAN": -52}}}}, {"charge": 0, "net_spin_μB": 2, "structure_in_HSE06": {"point_group_within_0.04_Å": "1", "in_words": "One Mg has 6 O at 1.99 to 2.32 Å and 1 C at 2.36 Å, and lies 0.31 Å from a site of Hf, which in the perfect crystal has 7 neighbours at a mean 2.15 Å. One C lies between the sites, with 1 O at 1.32 Å, 1 Hf at 2.34 Å and 1 Mg at 2.36 Å. A site of O, which in the perfect crystal has 3 neighbours at a mean 2.08 Å, is empty, with 2 Hf at 2.10 to 2.11 Å and 1 Mg at 2.33 Å from its middle. The host's other largest moves are O by 0.56 Å and O by 0.30 Å. The largest moments, in μB, are 0.98 on C, 0.32 on O, 0.15 on Hf and 0.15 on Hf.", "nearest_atoms_Å": ["Mg -0.69 0.84 -1.06", "C 0.54 -0.78 0.14", "O 0.60 -0.88 -1.18", "O -1.29 2.10 -2.48", "O 1.12 1.70 -0.65", "O -1.72 2.15 0.20", "Hf 1.93 1.02 1.11", "Hf -1.07 -1.65 1.59", "O -2.14 -0.55 0.04", "O -1.65 -0.52 -2.68", "O -0.17 -0.76 3.27"]}, "Bader_charges_and_volumes_in_HSE06": "Mg +1.77 e and 4.9 Å³; C -0.08 e and 12.1 Å³", "elastic_dipole_eV": {"HSE06": [6.5, -3.1, 0.1, -1.3, 2.5, -0.1], "DD-r²SCAN": [7.7, -3.8, 1.7, -1.7, 1.8, -0.1], "r²SCAN": [7.5, -3.1, 1.7, -1.5, 2.0, -0.3]}, "relaxation_volume_Å3": {"HSE06": 1.4, "DD-r²SCAN": 2.8, "r²SCAN": 2.7}, "slopes_of_the_formation_energy": {"meV_per_%_of_biaxial_strain": {"(0 0 1)": {"HSE06": -25, "DD-r²SCAN": -18, "r²SCAN": -22}}, "meV_per_%_of_strain_under_uniaxial_stress": {"[1 0 0]": {"HSE06": -65, "DD-r²SCAN": -82, "r²SCAN": -76}}}}], "levels": [{"transition": "(+2/+1)", "above_the_valence_band_eV": {"HSE06": 3.46, "DD-r²SCAN": 3.77, "r²SCAN": 2.6}, "growth_of_its_distance_from_the_valence_band_meV_per_GPa": {"HSE06": -16, "DD-r²SCAN": -9, "r²SCAN": -10}, "growth_of_its_distance_from_the_conduction_band_meV_per_GPa": {"HSE06": 17, "DD-r²SCAN": 17, "r²SCAN": 15}}, {"transition": "(+1/0)", "notes": ["These charges' lowest forms are different centres, on unlike sites, along unlike axes or with their parts exchanged. So this level and its shifts hold only if the defect can move from one to the other."], "above_the_valence_band_eV": {"HSE06": 3.54, "DD-r²SCAN": 3.89, "r²SCAN": 2.6}, "growth_of_its_distance_from_the_valence_band_meV_per_GPa": {"HSE06": 16, "DD-r²SCAN": 24, "r²SCAN": 22}, "growth_of_its_distance_from_the_conduction_band_meV_per_GPa": {"HSE06": -15, "DD-r²SCAN": -16, "r²SCAN": -17}}], "agreement_of_the_methods": "Each of the defect's volumes and slopes has 3 methods. Of the 14 that aren't close to zero, they differ on the sign of 1 (the volume of the charge +1 at the conduction band), and their range is a median 29% of the largest size. They differ on the order of the charges' volumes.", "series_in_HSE06": {"hydrostatic_pressure": {"volume_change_%": [-1.5, 0.0, 1.5], "pressure_GPa": [3.05, 0.0, -3.16], "band_gap_eV": [5.732, 5.718, 5.723], "charge_+2": {"change_in_formation_energy_meV": [20, 0, -52], "the_same_at_the_conduction_band_meV": [47, 0, -43], "mean_distance_from_Mg_to_its_4_nearest_O_Å": [2.0, 2.011, 2.022], "mean_distance_from_C_to_its_2_nearest_O_Å": [1.308, 1.307, 1.306]}, "charge_+1": {"change_in_formation_energy_meV": [-21, 0, 14], "the_same_at_the_conduction_band_meV": [-7, 0, 18], "mean_distance_from_Mg_to_its_4_nearest_O_Å": [2.024, 2.038, 2.052], "mean_distance_from_C_to_its_2_nearest_O_Å": [1.411, 1.412, 1.413]}, "charge_0": {"change_in_formation_energy_meV": [41, 0, -21], "mean_distance_from_Mg_to_its_4_nearest_O_Å": [2.058, 2.068, 2.077], "mean_distance_from_C_to_its_1_nearest_O_Å": [1.318, 1.317, 1.316]}, "(+2/+1)_above_the_valence_band_eV": [3.42, 3.46, 3.526], "(+1/0)_between_different_centres_above_the_valence_band_eV": [3.6, 3.538, 3.503], "notes": ["At +1.5%, the two levels of the charge +1 are in reverse order, so these forms give it no stable range there, though another of its centres might."]}, "biaxial_strain_on_(0 0 1)": {"strain_%": [-2.0, -1.0, 0.0, 1.0, 2.0], "stress_GPa": [-8.91, -4.41, 0.0, 4.24, 8.28], "volume_change_per_unit_strain": 1.08, "band_gap_eV": [5.882, 5.782, 5.718, 5.67, 5.63], "rise_of_the_valence_top_beyond_its_mean_slope_meV": [-37, -8, 0, -7, -28], "charge_+2": {"change_in_formation_energy_meV": [-58, 2, 0, -58, -163], "the_same_at_the_conduction_band_meV": [270, 130, 0, -154, -340], "mean_distance_from_Mg_to_its_4_nearest_O_Å": [1.997, 2.004, 2.011, 2.019, 2.027], "mean_distance_from_C_to_its_2_nearest_O_Å": [1.311, 1.309, 1.307, 1.305, 1.304]}, "charge_+1": {"change_in_formation_energy_meV": [-97, -32, 0, -9, -63], "the_same_at_the_conduction_band_meV": [67, 32, 0, -57, -151], "mean_distance_from_Mg_to_its_4_nearest_O_Å": [2.019, 2.028, 2.038, 2.05, 2.063], "mean_distance_from_C_to_its_2_nearest_O_Å": [1.409, 1.411, 1.412, 1.411, 1.409]}, "charge_0": {"change_in_formation_energy_meV": [1, 12, 0, -38, -105], "mean_distance_from_Mg_to_its_4_nearest_O_Å": [2.033, 2.05, 2.068, 2.088, 2.109], "mean_distance_from_C_to_its_1_nearest_O_Å": [1.313, 1.315, 1.317, 1.319, 1.32]}, "(+2/+1)_above_the_valence_band_eV": [3.421, 3.426, 3.46, 3.509, 3.56], "(+1/0)_between_different_centres_above_the_valence_band_eV": [3.636, 3.582, 3.538, 3.509, 3.496], "notes": ["At +2%, the two levels of the charge +1 are in reverse order, so these forms give it no stable range there, though another of its centres might."]}, "uniaxial_stress_along_[1 0 0]": {"strain_%": [-1.0, 0.0, 1.0], "stress_GPa": [-2.48, 0.0, 2.59], "volume_change_per_unit_strain": 0.49, "band_gap_eV": [5.737, 5.718, 5.7], "charge_+2": {"change_in_formation_energy_meV": [-5, 0, -4], "the_same_at_the_conduction_band_meV": [32, 0, -41], "mean_distance_from_Mg_to_its_4_nearest_O_Å": [2.009, 2.011, 2.013], "mean_distance_from_C_to_its_2_nearest_O_Å": [1.308, 1.307, 1.306]}, "charge_+1": {"change_in_formation_energy_meV": [47, 0, -50], "the_same_at_the_conduction_band_meV": [66, 0, -68], "mean_distance_from_Mg_to_its_4_nearest_O_Å": [2.035, 2.038, 2.04], "mean_distance_from_C_to_its_2_nearest_O_Å": [1.412, 1.412, 1.413]}, "charge_0": {"change_in_formation_energy_meV": [67, 0, -62], "mean_distance_from_Mg_to_its_4_nearest_O_Å": [2.064, 2.068, 2.073], "mean_distance_from_C_to_its_1_nearest_O_Å": [1.316, 1.317, 1.318]}, "(+2/+1)_above_the_valence_band_eV": [3.513, 3.46, 3.414], "(+1/0)_between_different_centres_above_the_valence_band_eV": [3.559, 3.538, 3.526]}}, "run_times": ["HSE06 relaxation and search for lower states of the perfect supercell, in the DFT code (144 atoms): 42 s on one H200.", "HSE06 relaxation and search for lower states, in the DFT code, 3 runs (144 atoms): 46 to 60 s each on one H100.", "HSE06 relaxations and searches for lower states under strain of the perfect supercell, in the DFT code, 2 runs (144 atoms): 76 to 92 s each on one H200.", "HSE06 relaxations and searches for lower states under strain of the perfect supercell, in the DFT code (144 atoms): 138 s on one H100.", "HSE06 relaxations and searches for lower states under strain, in the DFT code, 3 runs (144 atoms): 255 to 359 s each on one H100.", "DD-r²SCAN relaxation and search for lower states of the perfect supercell, in the DFT code (144 atoms): 56 s on one H200.", "DD-r²SCAN relaxation and search for lower states, in the DFT code, 3 runs (144 atoms): 53 to 77 s each on one H100.", "r²SCAN relaxation and search for lower states of the perfect supercell, in the DFT code (144 atoms): 178 s on 16 vCPUs (AMD EPYC).", "r²SCAN relaxation and search for lower states, in the DFT code, 3 runs (144 atoms): 302 to 538 s each on 16 vCPUs (AMD EPYC, Intel Xeon)."]}